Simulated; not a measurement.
{"formula": "RbPb2Cl5", "space_group": "P2_1/c", "property": "relaxed structure and ground state", "method": {"name": "optB86b-vdW", "program": "VASP 6.6.1", "in_general": "The crystal is relaxed with density functional theory in VASP, a plane-wave PAW code, using optB86b-vdW, a nonlocal van der Waals functional, with spin. DFT starts from a learned potential's guess (PET-MAD or PET-OMat) where that lies near the starting structure, and from the starting structure too where the guess goes far. A few collinear magnetic orders are tried wherever a moment survives, and the relaxation keeps the starting symmetry unless such an order lowers it. All this is at 0 K, for perfectly ordered crystals, without zero-point energy, spin–orbit coupling or a Hubbard U. VASP gives the energies, forces and stresses, and our own optimiser moves the atoms and the cell, with the stress corrected for the finite cutoff.", "caveats": ["Spin–orbit coupling, which is left out, may narrow this gap. In our tests on 186 insulators with lead, pooled over methods from PBE and r²SCAN to hybrids and G₀W₀, it took 0.3 eV off the gap in the median, and up to 1.4."]}, "values": {"volume_Å3_per_atom": 27.89, "density_g_per_cm3": 5.04, "formation_energy_eV_per_atom": -1.593, "band_gap_eV": 3.58, "least_direct_gap_eV": 3.72, "magnetic_order": "none"}, "structure": {"cell": {"a": 8.987, "b": 7.952, "c": 12.49, "beta": 90.19}, "sites": [["Rb", "4e", 0.0094, 0.0605, 0.3318], ["Pb", "4e", 0.2488, 0.5663, 0.4935], ["Pb", "4e", 0.4947, -0.0171, 0.6752], ["Cl", "4e", 0.041, 0.1819, 0.0752], ["Cl", "4e", 0.2775, 0.1529, 0.8099], ["Cl", "4e", 0.271, 0.6855, 0.7207], ["Cl", "4e", 0.2824, 0.5423, 0.9983], ["Cl", "4e", 0.4575, 0.168, 0.0969]], "relaxed_in": "optB86b-vdW", "starting_structure": "a guess, made by putting other elements into another crystal's structure, and relaxing or resizing it with learned potentials", "before_relaxation": {"space_group": "P2_1/c", "cell": {"a": 9.014, "b": 8.106, "c": 12.666, "beta": 90.12}, "sites": [["Rb", "4e", 0.0114, 0.0579, 0.3317], ["Pb", "4e", 0.2475, 0.5637, 0.4949], ["Pb", "4e", 0.4895, 0.0015, 0.6751], ["Cl", "4e", 0.0392, 0.1801, 0.0738], ["Cl", "4e", 0.2688, 0.1462, 0.8108], ["Cl", "4e", 0.2717, 0.6862, 0.7178], ["Cl", "4e", 0.2874, 0.5456, 0.9974], ["Cl", "4e", 0.4582, 0.1634, 0.1008]]}}, "notes_on_the_results": {"notes": ["Relaxed RbPb₂Cl₅: space group P2_1/c, 32 atoms in the primitive cell, 27.89 Å³ per atom, 5.04 g/cm³", "Neighbours: Rb has 9 Cl at 3.26 to 3.68 Å. Pb1 has 7 Cl at 2.89 to 3.13 Å. Pb2 has 8 Cl at 2.91 to 3.33 Å. Cl1 has 2 Pb at 2.89 and 2.90 Å (105° apart) and 3 Rb (1 at 3.26, 1 at 3.36 and 1 at 3.68 Å). Cl2 has 3 Pb (1 at 2.89, 1 at 2.91 and 1 at 3.33 Å, the nearest two 104° apart) and 2 Rb at 3.33 and 3.55 Å. Cl3 and Cl4 have 3 Pb at 2.92 to 3.16 Å and 2 Rb at 3.29 to 3.38 Å. Cl5 has 4 Pb at 2.94 to 3.12 Å.", "Formation energy: −1.593 eV per atom, from bcc Rb (space group Im-3m), fcc Pb (space group Fm-3m) and Cl₂ molecules.", "Magnetism: no moments survive from a start with parallel spins.", "Band gap (optB86b-vdW): 3.58 eV, indirect, from Γ to a point near k = (0.05, 0.42, 0.36). The least direct gap is 3.72 eV, at a point near k = (0.04, 0.24, 0.14). Spin–orbit coupling, which is left out, may narrow this gap. In our tests on 186 insulators with lead, pooled over methods from PBE and r²SCAN to hybrids and G₀W₀, it took 0.3 eV off the gap in the median, and up to 1.4. Here k is in the reciprocal axes of the conventional cell."]}, "run_times": {"this_calculation": ["The learned potential PET-MAD, first guess at the structure, which DFT may not use (32 atoms): 14 s on 4 vCPUs (AMD EPYC).", "VASP, optB86b-vdW single point (32 atoms, 8 k-points, spin-polarised, light settings): 5.3 min on 32 vCPUs (AMD EPYC).", "The learned potential PET-OMat, finite-difference Hessian to precondition DFT's relaxation, 2 runs (32 atoms): 16 to 17 s each on 4 vCPUs (AMD EPYC).", "VASP, optB86b-vdW relaxation, 2 runs (32 atoms): 15 min (24 k-points, 3 steps) and 18 min (8 k-points, 5 steps) on 32 vCPUs (Intel Xeon).", "VASP, optB86b-vdW single point with band energies (32 atoms, 12 k-points, bands at 168 k-points): 40 min on 32 vCPUs (Intel Xeon).", "Together these used 42 vCPU-hours."]}}